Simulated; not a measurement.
{"film": "amorphous In–Zn oxide (In:Zn = 2:1)", "defect": "one H in an oxygen vacancy", "series": "Single H atoms in oxygen vacancies in amorphous In–Zn oxide (In:Zn = 2:1), from site to site", "method": "Plane-wave PAW DFT in our DFT code, at the one k-point (¼, ¼, ¼) and at the film's own fixed lattice. r²SCAN found the structures, with the middle of a smooth cutoff at 330 eV in the searches and then at 540 eV. HSE06, DD-PBE0 and HISS are single points at those structures, at 510 eV. DD-PBE0 has 1/ε∞ = 0.246 of exact exchange, by the film's calculated ε∞, and HISS is a double range-separated hybrid. An even number of electrons was relaxed without spin, and then tested for a lower magnetic state in r²SCAN, but in the hybrids only at saddles with a narrow gap. \"HSE06, relaxed\" is no single point, but has each structure converged again in HSE06. At each charge DFT relaxed starting structures about the site, and for a full shell that stayed there a learned potential proposed more. The lowest form at the site was taken, which needn't be the lowest in the cell. Where hops were searched, it then settled, step by step, into any lower minimum that it reaches with its electrons kept, either over less than 0.2 eV or, if that minimum is no hop away, by a way no higher than its lowest hop. Values are for the settled form unless they say otherwise. Only forms with the H on metal were searched, and a hydroxyl beside trapped electrons may lie lower. Further electrons count as the defect's if a metal within 4.2 Å of the H has a good share of them, so their trap may be a new bond beside it. Some starts at −1 moved metals or an O by 1 to 3 Å to make room for one, and how fast such a form arises is unknown. The learned potential followed up only the first round of those starts, and only where that gave a new or lower form. A hop moves an O or H by over 1.5 Å to another site, or changes what an H is bonded to. It keeps any trapped electrons at every minimum and saddle on its way, and in r²SCAN has a barrier back of at least 0.15 eV. Its barrier is r²SCAN's highest saddle over the start, with no zero-point energy or correction for images. Where it has several, those within 0.1 eV of that one were tested too, and some lower ones, as where its prefactor is large. Its rate adds the waiting time over any of them that lengthens the wait by a quarter or more in some method. An untested one may still be the slowest. A rate is along that one way, and counts no time in any minimum but the start. A hop's end may fall further. A single hop may be undone, so these aren't the activation energies of diffusion. Climbing-image nudged elastic bands (NEBs) ran towards the likeliest neighbouring minima. A saddle was sought at each hump, and any that converged was relaxed down both sides, until saddles, or NEBs with no hump, joined the two ends, or a few rounds had run. The lowest hops found are given, with each sort of end in turn. Rates are from harmonic transition-state theory with quantum modes and no thermal expansion, times Skodje and Truhlar's tunnelling factor for a parabolic barrier. A prefactor is one saddle's rate divided by exp(−barrier/kT), so it includes the zero-point energy, which the barrier leaves out. Every method's rate has r²SCAN's prefactor, in which any other mode within 15 cm⁻¹ of zero counts as 15. The modes are the whole cell's, at the lower cutoff. Structures and charges are r²SCAN's. In, Ga and Zn count as bonded to O within 2.65, 2.35 and 2.5 Å, and to H within 2.45, 2.2 and 2.25. A bond to O is broken or made if it passes that by 0.15 Å on both sides. Coordinates are in Å from the O, the vacant site, the H or the middle of two H.", "film's_making": "The film is modelled by 8 cubic, periodic and stoichiometric cells of 168 atoms, with no surface and no hydrogen of their own. A learned potential cooled each from a melt, at 30 K/ps from 1,900 to 700 K, at no pressure. Most compositions were cooled more slowly, but those like this one then tend to crystallise. r²SCAN relaxed the cells to zero pressure, though a cube keeps a shear stress of about 1 GPa, and aged them: it put a vacancy (neutral, and +2) or a proton at each O, or a hydride beside each metal atom, relaxed, undid that and relaxed again, and kept any form that was over 0.04 eV lower with no O–O or metal–metal bond. A wider search can still find lower ones. A sputtered or ALD film isn't made so, and its structure may differ.", "known_errors": "At 34 sites r²SCAN's search was repeated with twice the effort and another seed. Of their 50 lowest barriers, 37 stayed within 0.05 eV. The rest moved by a median of 24%, and three several-fold, mostly as the defect began in another form. At the full cutoff and with opposite finite differences, 12 hops' r²SCAN prefactors moved by 0.08 of a decade (root mean square; 20%), but the harmonic approximation itself wasn't tested. Converged again in cells eight times as large, in r²SCAN at the lower cutoff, 61 barriers moved by 0.10 eV (root mean square; 12% of their mean), and most where the defect rearranges the film widely. Nine more had saddles whose filled level lay over r²SCAN's conduction edge or within 0.3 eV of it, and at least four of those ionised. Even with their electrons kept at the defect, the nine fell by 25% on average (17% in HSE06 at those structures), and two by over 75%. At the same structures, 31 r²SCAN barriers differed in VASP by 0.05 eV (root mean square; 6%). Against the RPA at the same structures, 36 barriers of defects with H were on average 12% lower in r²SCAN, and 7 to 8% in HSE06 and DD-PBE0, while HISS's scattered by 12%. For 24 of bare vacancies, the root mean square difference was 5% in HSE06 and DD-PBE0, 10% in r²SCAN and 14% in HISS.", "lab_check": "We found no measured barrier or rate that is known to be this defect's, so these values are unchecked. Models of films' anneals and transistors' drift that were built on like calculations have missed their tests against measurements.", "cell": {"atoms": "In48 Zn24 O96", "side_Å": 13.08, "film's_density_g/cm³": 6.48}, "site": "cell 8, site 113 (In3Zn), an O that was chosen at random, apart from its cell's others", "charges": [{"charge": "+1", "start": {"vacant_O_site_in_the_perfect_film": {"its_metals_(and_how_many_O_each_has)": "Zn at 2.04 Å (4 O), In at 2.14 Å (6 O), In at 2.17 Å (6 O), In at 2.21 Å (6 O)", "Bader_charge_e": -1.29, "electron's_potential_energy_over_the_mean_at_O_eV": 0.23}, "hydrogen_is": "H on metal", "hydrogen": [{"nearest_O_Å": 2.727, "its_metals": "In at 1.88 Å (5 O), In at 2.11 Å (5 O)", "Bader_charge_e": -0.47}]}, "search": "49 relaxations at neighbouring places, 29 NEBs and 37 saddles", "ionising": "It can give electrons to the conduction band, as it becomes a hydroxyl. In r²SCAN the lowest such way found has its top 1.64 eV over the start. That is only an upper bound, and has no rate, since the band lies well over its true edge at this k-point.", "hops": [{"hop": "from H on metal to a hydroxyl", "saddles_on_the_way": 2, "H_moves_Å": [2.12], "film's_change": {"furthest_move": "O by 0.76 Å", "move_over_0.5_Å": "1 O, 1 Zn and 1 In", "bonds_broken": "1 In–O and 1 Zn–O", "bonds_made": "1 Zn–O"}, "saddle": {"its_unstable_mode_moves_most": "H", "hydrogen": [{"nearest_O_Å": 1.505, "its_metals": "In at 1.97 Å (4 O)", "Bader_charge_e": 0.0}], "atoms_within_3.5_Å_of_the_moving_H_xyz": "H 0.00 0.00 0.00; O -0.25 -0.45 -1.41; In 0.97 -0.11 1.70; In -1.54 -2.04 -0.74; O -2.73 -1.12 0.73; O 2.43 -1.49 1.17; In 1.41 -1.23 -2.50; O -2.72 1.62 -0.22; Zn -1.26 2.89 -0.46; In -2.52 0.75 1.82; O 2.16 1.88 1.44; O -0.31 -3.21 0.53; In -1.65 0.64 -2.81", "imaginary_wavenumber_cm⁻¹": 1149}, "end": {"hydrogen_is": "a hydroxyl", "hydrogen": [{"nearest_O_Å": 0.977, "next_O_Å": 3.09, "between_those_O_Å": 3.2, "nearest_O's_metals": "In at 2.19 Å (5 O), In at 2.24 Å (5 O), In at 2.33 Å (5 O)", "Bader_charge_e": 0.54}], "trapped_electrons": {"of_the_highest_filled_level": "In with 4 O has 23% (and gains 0.83 e), In with 5 O has 6% (and gains 0.15 e)", "closest_of_those_metals": "In–In at 3.35 Å, against 3.79 in the perfect film"}}, "end_over_the_start_eV": {"r²SCAN": 0.13, "HSE06": 0.03, "DD-PBE0": 0.05, "HISS": 0.21, "HSE06, relaxed": 0.02}, "barrier_eV": {"r²SCAN": 1.08, "HSE06": 1.1, "DD-PBE0": 1.11, "HISS": 1.31, "HSE06, relaxed": 1.11}, "barrier's_range_across_methods": {"eV": 0.23, "percent_of_their_mean": 20}, "repeats": [{"method": "Exact exchange with RPA correlation in our DFT code, on r²SCAN's orbitals, with a screening cutoff of 200 eV and at the same k-point and structures. The program warns of so coarse a mesh, but in one InGaZnO₄ cell a 2×2×2 one moved a level and two barriers by under 0.01 eV (about 1% of a barrier).", "barrier_eV": 1.18}], "zero-point_change_eV": -0.07, "rates": {"100 °C": {"prefactor_THz": 170.0, "log10_of_the_rate_per_second": {"r²SCAN": -0.4, "HSE06": -0.6, "DD-PBE0": -0.7, "HISS": -3.5, "HSE06, relaxed": -0.8}, "range_in_decades": 3.1, "H's_rate_over_D's": 3.0}, "250 °C": {"prefactor_THz": 67.0, "log10_of_the_rate_per_second": {"r²SCAN": 3.4, "HSE06": 3.2, "DD-PBE0": 3.2, "HISS": 1.2, "HSE06, relaxed": 3.1}, "range_in_decades": 2.2, "H's_rate_over_D's": 2.0}, "400 °C": {"prefactor_THz": 47.0, "log10_of_the_rate_per_second": {"r²SCAN": 5.6, "HSE06": 5.5, "DD-PBE0": 5.4, "HISS": 3.9, "HSE06, relaxed": 5.4}, "range_in_decades": 1.7, "H's_rate_over_D's": 1.7}}}, {"hop": "from H on metal to a hydroxyl", "saddles_on_the_way": 2, "H_moves_Å": [2.54], "film's_change": {"furthest_move": "O by 0.77 Å", "move_over_0.5_Å": "1 O, 1 In and 1 Zn", "bonds_broken": "1 In–O and 1 Zn–O", "bonds_made": "1 Zn–O"}, "saddle": {"its_unstable_mode_moves_most": "H", "hydrogen": [{"nearest_O_Å": 1.438, "next_O_Å": 2.71, "between_those_O_Å": 2.9, "nearest_O's_metals": "Zn at 2.11 Å (4 O), In at 2.16 Å (5 O), In at 2.29 Å (5 O), In at 2.39 Å (6 O)", "its_metals": "In at 2.04 Å (4 O), In at 2.21 Å (5 O)", "Bader_charge_e": 0.02}], "atoms_within_3.5_Å_of_the_moving_H_xyz": "H 0.00 0.00 0.00; O -1.30 -0.51 -0.34; In 1.92 0.40 0.56; In -1.43 1.47 0.82; In -0.30 -1.49 -1.98; O -1.13 0.28 2.45; O 0.87 -2.68 -0.65; O 0.90 0.01 -2.81; O 1.57 -1.18 2.24; O -1.59 2.23 -1.25; Zn -2.73 -1.89 0.35; In -2.98 0.61 -1.64", "imaginary_wavenumber_cm⁻¹": 1300}, "end": {"hydrogen_is": "a hydroxyl", "hydrogen": [{"nearest_O_Å": 0.974, "next_O_Å": 2.21, "between_those_O_Å": 2.76, "nearest_O's_metals": "Zn at 2.11 Å (4 O), In at 2.20 Å (5 O), In at 2.42 Å (5 O), In at 2.63 Å (6 O)", "Bader_charge_e": 0.59}], "trapped_electrons": {"of_the_highest_filled_level": "In with 4 O has 26% (and gains 0.81 e), In with 5 O has 6% (and gains 0.19 e)", "closest_of_those_metals": "In–In at 3.40 Å, against 3.79 in the perfect film"}}, "end_over_the_start_eV": {"r²SCAN": 0.23, "HSE06": 0.14, "DD-PBE0": 0.16, "HISS": 0.34, "HSE06, relaxed": 0.12}, "barrier_eV": {"r²SCAN": 1.41, "HSE06": 1.38, "DD-PBE0": 1.39, "HISS": 1.57, "HSE06, relaxed": 1.38}, "barrier's_range_across_methods": {"eV": 0.18, "percent_of_their_mean": 13}, "zero-point_change_eV": -0.05, "rates": {"100 °C": {"prefactor_THz": 160.0, "log10_of_the_rate_per_second": {"r²SCAN": -4.9, "HSE06": -4.4, "DD-PBE0": -4.6, "HISS": -6.9, "HSE06, relaxed": -4.5}, "range_in_decades": 2.5, "H's_rate_over_D's": 3.7}, "250 °C": {"prefactor_THz": 56.0, "log10_of_the_rate_per_second": {"r²SCAN": 0.2, "HSE06": 0.5, "DD-PBE0": 0.3, "HISS": -1.3, "HSE06, relaxed": 0.4}, "range_in_decades": 1.8, "H's_rate_over_D's": 2.1}, "400 °C": {"prefactor_THz": 40.0, "log10_of_the_rate_per_second": {"r²SCAN": 3.0, "HSE06": 3.3, "DD-PBE0": 3.2, "HISS": 1.9, "HSE06, relaxed": 3.2}, "range_in_decades": 1.4, "H's_rate_over_D's": 1.7}}}, {"hop": "H moves among the metals", "saddles_on_the_way": 2, "H_moves_Å": [3.38], "film's_change": {"furthest_move": "O by 0.78 Å", "move_over_0.5_Å": "1 O, 1 Zn and 2 In", "bonds_broken": "1 In–O and 2 Zn–O", "bonds_made": "1 Zn–O"}, "saddle": {"its_unstable_mode_moves_most": "H", "hydrogen": [{"nearest_O_Å": 2.506, "its_metals": "In at 1.99 Å (6 O), Zn at 2.05 Å (3 O), Zn at 2.18 Å (4 O)", "Bader_charge_e": -0.47}], "atoms_within_3.5_Å_of_the_moving_H_xyz": "H 0.00 0.00 0.00; In 1.29 1.32 0.74; Zn -1.93 0.59 0.35; Zn -0.05 0.76 -2.05; O -0.95 1.86 1.39; O -1.97 0.63 -1.58; O 0.98 2.27 -1.19; O 1.00 0.07 2.58; O -1.43 -2.33 -0.73; O 0.45 -1.03 -2.65; O 2.86 0.40 -0.52; Zn 2.31 -0.76 -1.92; In 0.32 -3.04 -1.56", "imaginary_wavenumber_cm⁻¹": 91}, "end": {"hydrogen_is": "H on metal", "hydrogen": [{"nearest_O_Å": 2.634, "its_metals": "Zn at 1.83 Å (4 O), In at 1.91 Å (6 O)", "Bader_charge_e": -0.44}]}, "end_over_the_start_eV": {"r²SCAN": 1.21, "HSE06": 1.19, "DD-PBE0": 1.19, "HISS": 1.2, "HSE06, relaxed": 1.18}, "barrier_eV": {"r²SCAN": 1.47, "HSE06": 1.41, "DD-PBE0": 1.42, "HISS": 1.42, "HSE06, relaxed": 1.42}, "barrier's_range_across_methods": {"eV": 0.06, "percent_of_their_mean": 5}, "zero-point_change_eV": 0.0, "rates": {"100 °C": {"prefactor_THz": 1.4, "log10_of_the_rate_per_second": {"r²SCAN": -7.7, "HSE06": -6.9, "DD-PBE0": -7.0, "HISS": -7.0, "HSE06, relaxed": -7.0}, "range_in_decades": 0.9, "H's_rate_over_D's": 1.2}, "250 °C": {"prefactor_THz": 1.4, "log10_of_the_rate_per_second": {"r²SCAN": -2.0, "HSE06": -1.4, "DD-PBE0": -1.5, "HISS": -1.5, "HSE06, relaxed": -1.5}, "range_in_decades": 0.6, "H's_rate_over_D's": 1.1}, "400 °C": {"prefactor_THz": 1.4, "log10_of_the_rate_per_second": {"r²SCAN": 1.1, "HSE06": 1.6, "DD-PBE0": 1.5, "HISS": 1.5, "HSE06, relaxed": 1.5}, "range_in_decades": 0.5, "H's_rate_over_D's": 1.1}}}]}], "note_on_the_runs": "A run of rough relaxations has up to four, with the time of all and the steps of the longest.", "run_times": ["rough r²SCAN relaxations of a search, in our DFT code, 9 runs (168 atoms): 440 to 687 s each on 4 vCPUs (AMD EPYC).", "rough r²SCAN bands, with their saddles and descents, in our DFT code, 29 runs (168 atoms): 195 to 2,620 s each on 8 vCPUs (AMD EPYC, Intel Xeon).", "rough r²SCAN relaxations of a search, in our DFT code, 7 runs (168 atoms): 271 to 348 s each on 8 vCPUs (AMD EPYC).", "r²SCAN saddle search and single point, in our DFT code, 4 runs (168 atoms): 267 to 310 s each on 8 vCPUs (AMD EPYC).", "single points in HSE06, DD-PBE0, HISS, with the search for lower states, in our DFT code, 4 runs (168 atoms): 39 to 53 s each on one H200.", "HSE06 saddle search and single point, in our DFT code (168 atoms): 30 s on one H100.", "r²SCAN relaxation and single point, in our DFT code, 3 runs (168 atoms): 200 to 251 s each on 8 vCPUs (AMD EPYC).", "HSE06 relaxation and single point, in our DFT code, 2 runs (168 atoms): 20 to 21 s each on one H200.", "the whole cell's rough r²SCAN force constants, by finite differences, in our DFT code, 4 runs (168 atoms): 167 to 206 s each on one H200.", "single points in HSE06, DD-PBE0, HISS, with the search for lower states, in our DFT code, 2 runs (168 atoms): 42 to 48 s each on one H100.", "HSE06 saddle search and single point, in our DFT code, 2 runs (168 atoms): 29 to 31 s each on one H200.", "HSE06 relaxation and single point, in our DFT code (168 atoms): 26 s on one H100.", "single point with r²SCAN, then the RPA, in our DFT code (168 atoms): 105 s on one H100.", "single point with r²SCAN, then the RPA, in our DFT code (168 atoms): 96 s on one H200."]}